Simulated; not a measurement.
{"material": "Fm-3m Th(110) on P6₃mc CdSe(11-20)", "family": "metals on semiconductors and insulators", "design": {"substrate": "CdSe", "film": "Th", "fit": 1}, "method": "One abrupt interface between two stoichiometric slabs in vacuum, at 0 K, with the film strained to the substrate. Indices are on the axes of each space group's standard setting. Each crystal was relaxed beforehand in r²SCAN+rVV10 in VASP. The learned potential PET-MAD ranked its faces and endings, and with D3 chose the arrangement, and but for magnetic metals and some other magnets set the film's thinning and inner displacements and each slab's far face, which DFT holds as they are. r²SCAN+rVV10 in our DFT code (PAW, 480 eV, dipole correction) relaxed up to 6 Å on each side of the interface, and the same atoms of each slab alone, for up to three pairs of endings. The values are those of the pair with the highest work of separation less the cost of its two cuts, which is the potential's less what the bare slabs gain in DFT. Band edges are those of the unstrained bulk crystals in HSE06, plus any spin–orbit shift from r²SCAN in VASP, lined up by the atoms' potentials in each slab's middle, and followed to the interface along any field there.", "check_against_measurements": {"summary": "The barriers were compared with published measurements on 249 pairs, whatever face was measured and with a pair's two barriers related by its measured gap, and were 0.45 eV off for electrons and 0.53 for holes (root mean square), with the largest misses on wide gaps. Their differences between two substrates under one metal beat predicting none, though for electrons only narrowly without the gaps of over 5 eV, but those between two metals on one substrate didn't: they were 0.44 eV off against 0.38, though 70% of those measured at 0.2 eV or more had the right sign. The works were compared with those of 62 pairs, mostly from liquid drops on ceramics or glass and then raised by 28% (the median by which the solid metals' calculated surface energies exceed their liquids' measured surface tensions), and were 0.76 J/m² too high on average, most of all on nitrides, SiC and diamond, and their differences were worse than predicting none (1.04 against 0.54 J/m²). The dipole is unchecked. Where two metals' barriers were calculated to differ by 0.65 eV or more, the measured difference was typically a third of that, so a ranking of metals is the calculation's, and may not hold in real contacts. The 25 electron barriers that were calculated at 0.6 eV or less, with 1.5 eV or more for holes, were 0.5 eV too low on average. About a fifth of the library was added after this comparison: most of its magnets, ordered alloys and semimetals, every crystal of over 24 atoms, and those with Pr, Nd or a noble gas. Eleven electron barriers with those metals, seven of them Cr's, were then 0.77 eV off, or 0.43 without Cr on BN, which was 2.2 eV too low. Three more were stopped unfinished.", "properties": {"electron barrier": {"bar": "missed, with an error in a change of substrate of 0.63 eV, against a bar of 0.40 and 1.31 for predicting no change", "least_change_taken_as_resolved": "0.65 eV"}, "hole barrier": {"bar": "missed, with an error in a change of substrate of 0.80 eV, against a bar of 0.40 and 1.71 for predicting no change", "least_change_taken_as_resolved": "0.8 eV"}}, "failed": {"a barrier's change between two metals on one substrate": "an error of 0.44 eV, against a bar of 0.40 and 0.38 for predicting no change", "work of separation": "an error in a change of 1.04 J/m², against a bar of 0.45 and 0.54 for predicting no change"}}, "known_limit": "Against measurements of liquid metals on crystals with a gap, this method's works of separation did worse than predicting no change. They are those of ideal, clean faces, and can be many times the measured ones, above all on diamond, SiC and nitrides.", "warnings": ["Nothing tests how far the two crystals would react in time, or whether this interface could be grown. Other faces, endings or oxygen contents can give very different values."], "caution": "Some of these results are doubtful; see the notes after them.", "substrate": {"formula": "CdSe", "space_group": "P6_3mc", "lattice_lengths_A": [4.328, 4.328, 7.049], "face": "(11-20)", "cells_in_the_ending": 1, "outer_planes_before_relaxing": "Cd₂Se₂, Cd₂Se₂ at 2.2 Å", "on_the_relaxed_bare_face": "each element's outermost atom lies at a depth of 0.0 Å for Se and 0.7 Å for Cd", "hse06_gap_eV": 1.46, "r2scan_rvv10_gap_without_spin_orbit_coupling_eV": 1.08, "spin_orbit_coupling_included": true, "bare_ionisation_energy_eV": 6.15, "bare_electron_affinity_eV": 4.69}, "film": {"formula": "Th", "space_group": "Fm-3m", "lattice_lengths_A": [5.022, 5.022, 5.022], "face": "(110)", "cells_in_the_ending": 1, "outer_planes_before_relaxing": "Th, Th at 1.8 Å", "note": "The lattice lengths are the unstrained crystal's, and the bare levels the strained film's.", "bare_work_function_eV": 3.16}, "fit": "6 cells of Th(110) on 2 of CdSe(11-20), with [1-10] along [0001], in 105.7 Å² and 130 atoms; the film is strained by −0.5% and −0.8% in the plane and +1.1% along its normal", "values": {"electron_barrier_eV": -0.27, "hole_barrier_eV": 1.73, "work_of_separation_J_per_m2": 1.79, "shortest_distance_across_A": 2.94, "interface_dipole_eV": -1.26}, "standard_errors": {"electron_barrier_eV": 0.27, "hole_barrier_eV": 0.27, "interface_dipole_eV": 0.27}, "definitions": {"electron_barrier_eV": "The substrate's conduction edge less the Fermi level.", "hole_barrier_eV": "The Fermi level less the substrate's valence edge.", "work_of_separation_J_per_m2": "The energy to part the interface into two relaxed slabs, with the film still strained.", "shortest_distance_across_A": "The shortest distance between an atom of the substrate and one of the film.", "interface_dipole_eV": "How far joining raises the film's levels against the substrate's, from where a common vacuum level puts them.", "standard_errors": "Rough allowances for tied endings, a field in a slab, charge in r²SCAN's bands or a semimetal's gap on the k-mesh. They aren't statistical, and leave out the method's own error."}, "search": ["the learned potential PET-MAD, with D3's dispersion, relaxed 32 placings, and has a work of separation of 1.84 J/m² for this one", "CdSe ends, before relaxing and in one cell of its face, in Cd₂Se₂, Cd₂Se₂ at 2.2 Å"], "other_endings": [], "bonding": "shortest distance across 2.94 Å (Th–Se, the film's atom first); contacts within 1.17 times their covalent radii and 0.7 Å of both atoms' shortest: Th–Se 13.2 per nm² at 2.94–3.40 Å, Th–Cd 18.9 per nm² at 3.17–3.57 Å", "structure": {"cell_A": [[7.049, 0.0, 0.0], [0.0, 14.994, 0.0], [0.0, 0.0, 48.0]], "symbols": "Cd Cd Se Se Cd Cd Se Se Cd Cd Se Se Cd Cd Se Se Cd Cd Se Se Cd Cd Se Se Cd Cd Se Se Cd Cd Se Se Cd Cd Se Se Cd Cd Se Se Cd Cd Se Se Cd Cd Se Se Cd Cd Se Se Cd Cd Se Se Cd Cd Se Se Cd Cd Se Se Cd Cd Se Se Cd Cd Se Se Cd Cd Se Se Cd Cd Se Se Cd Cd Se Se Cd Cd Se Se Th Th Th Th Th Th Th Th Th Th Th Th Th Th Th Th Th Th Th Th Th Th Th Th Th Th Th Th Th Th Th Th Th Th Th Th Th Th Th Th Th Th", "substrate_atoms": 88, "positions_from_the_learned_potential_A": [[6.67, 4.56, 7.74], [3.14, 2.93, 7.74], [4.26, 5.13, 7.04], [0.74, 2.36, 7.04], [7.03, 1.24, 9.28], [3.5, 6.25, 9.28], [4.35, 1.27, 9.38], [0.82, 6.22, 9.38], [7.02, 4.98, 11.56], [3.49, 2.51, 11.56], [4.36, 5.01, 11.49], [0.84, 2.48, 11.49], [7.05, 1.25, 13.68], [3.52, 6.25, 13.68], [4.39, 1.25, 13.68], [0.87, 6.25, 13.68], [7.05, 5.0, 15.84], [3.52, 2.5, 15.84], [4.39, 5.0, 15.84], [0.87, 2.5, 15.84], [7.05, 1.25, 18.01], [3.52, 6.25, 18.01], [4.39, 1.25, 18.01], [0.87, 6.25, 18.01], [7.05, 5.0, 20.17], [3.52, 2.5, 20.17], [4.39, 5.0, 20.17], [0.87, 2.5, 20.17], [7.05, 1.25, 22.33], [3.52, 6.25, 22.33], [4.39, 1.25, 22.33], [0.87, 6.25, 22.33], [0.0, 5.05, 24.5], [3.5, 2.48, 24.47], [4.4, 4.98, 24.56], [0.86, 2.54, 24.43], [6.75, 1.02, 26.2], [3.58, 6.17, 26.71], [4.22, 1.35, 26.79], [0.92, 6.32, 26.7], [0.54, 5.14, 29.07], [4.37, 0.11, 29.36], [4.36, 5.14, 29.25], [0.76, 2.57, 28.2], [6.67, 12.06, 7.74], [3.14, 10.42, 7.74], [4.26, 12.63, 7.04], [0.74, 9.86, 7.04], [7.03, 8.74, 9.28], [3.5, 13.75, 9.28], [4.35, 8.77, 9.38], [0.82, 13.71, 9.38], [7.02, 12.48, 11.56], [3.49, 10.01, 11.56], [4.36, 12.51, 11.49], [0.84, 9.98, 11.49], [7.05, 8.75, 13.68], [3.52, 13.74, 13.68], [4.39, 8.75, 13.68], [0.87, 13.74, 13.68], [7.05, 12.5, 15.84], [3.52, 10.0, 15.84], [4.39, 12.5, 15.84], [0.87, 10.0, 15.84], [7.05, 8.75, 18.01], [3.52, 13.74, 18.01], [4.39, 8.75, 18.01], [0.87, 13.74, 18.01], [7.05, 12.5, 20.17], [3.52, 10.0, 20.17], [4.39, 12.5, 20.17], [0.87, 10.0, 20.17], [7.05, 8.75, 22.33], [3.52, 13.74, 22.33], [4.39, 8.75, 22.33], [0.87, 13.74, 22.33], [7.03, 12.51, 24.47], [3.53, 9.95, 24.49], [4.39, 12.45, 24.42], [0.88, 10.02, 24.56], [0.06, 8.83, 26.72], [3.23, 13.98, 26.19], [4.45, 8.68, 26.69], [0.71, 13.66, 26.79], [0.92, 14.89, 29.36], [4.09, 9.87, 29.06], [4.29, 12.44, 28.2], [0.83, 9.89, 29.26], [5.67, 12.5, 40.96], [3.91, 9.99, 39.34], [2.14, 12.49, 37.61], [3.89, 9.99, 35.93], [2.27, 12.41, 34.2], [4.28, 9.84, 32.43], [2.6, 12.33, 30.68], [5.67, 7.5, 40.96], [3.91, 4.99, 39.34], [2.14, 7.49, 37.61], [3.89, 4.99, 35.93], [2.39, 7.48, 34.23], [4.28, 5.16, 32.44], [2.49, 7.43, 30.36], [5.67, 2.51, 40.96], [3.91, 14.99, 39.34], [2.14, 2.49, 37.61], [3.89, 14.98, 35.93], [2.28, 2.58, 34.09], [4.18, 0.03, 32.54], [2.63, 2.8, 30.42], [2.15, 12.5, 40.96], [0.38, 9.99, 39.34], [5.66, 12.49, 37.61], [0.37, 9.99, 35.93], [5.81, 12.41, 34.1], [0.76, 9.84, 32.45], [6.15, 12.24, 30.42], [2.15, 7.5, 40.96], [0.38, 4.99, 39.34], [5.66, 7.49, 37.61], [0.37, 4.99, 35.93], [5.91, 7.5, 34.24], [0.75, 5.17, 32.43], [6.01, 7.59, 30.37], [2.15, 2.51, 40.96], [0.38, 14.99, 39.34], [5.66, 2.49, 37.61], [0.37, 14.98, 35.93], [5.8, 2.57, 34.2], [0.66, 14.96, 32.53], [6.13, 2.63, 30.67]], "relaxed_positions_A": [[6.67, 4.56, 7.74], [3.14, 2.93, 7.74], [4.26, 5.13, 7.04], [0.74, 2.36, 7.04], [7.03, 1.24, 9.28], [3.5, 6.25, 9.28], [4.35, 1.27, 9.38], [0.82, 6.22, 9.38], [7.02, 4.98, 11.56], [3.49, 2.51, 11.56], [4.36, 5.01, 11.49], [0.84, 2.48, 11.49], [7.05, 1.25, 13.68], [3.52, 6.25, 13.68], [4.39, 1.25, 13.68], [0.87, 6.25, 13.68], [7.05, 5.0, 15.84], [3.52, 2.5, 15.84], [4.39, 5.0, 15.84], [0.87, 2.5, 15.84], [7.05, 1.25, 18.01], [3.52, 6.25, 18.01], [4.39, 1.25, 18.01], [0.87, 6.25, 18.01], [7.05, 5.0, 20.17], [3.52, 2.5, 20.17], [4.39, 5.0, 20.17], [0.87, 2.5, 20.17], [7.05, 1.25, 22.33], [3.52, 6.25, 22.33], [4.39, 1.25, 22.33], [0.87, 6.25, 22.33], [0.02, 5.03, 24.53], [3.53, 2.46, 24.53], [4.42, 4.96, 24.53], [0.88, 2.53, 24.41], [6.8, 1.04, 26.26], [3.64, 6.14, 26.75], [4.26, 1.32, 26.82], [0.98, 6.34, 26.62], [0.49, 5.22, 29.01], [4.3, 0.07, 29.43], [4.26, 5.22, 29.31], [0.8, 2.68, 28.2], [6.67, 12.06, 7.74], [3.14, 10.42, 7.74], [4.26, 12.63, 7.04], [0.74, 9.86, 7.04], [7.03, 8.74, 9.28], [3.5, 13.75, 9.28], [4.35, 8.77, 9.38], [0.82, 13.71, 9.38], [7.02, 12.48, 11.56], [3.49, 10.01, 11.56], [4.36, 12.51, 11.49], [0.84, 9.98, 11.49], [7.05, 8.75, 13.68], [3.52, 13.74, 13.68], [4.39, 8.75, 13.68], [0.87, 13.74, 13.68], [7.05, 12.5, 15.84], [3.52, 10.0, 15.84], [4.39, 12.5, 15.84], [0.87, 10.0, 15.84], [7.05, 8.75, 18.01], [3.52, 13.74, 18.01], [4.39, 8.75, 18.01], [0.87, 13.74, 18.01], [7.05, 12.5, 20.17], [3.52, 10.0, 20.17], [4.39, 12.5, 20.17], [0.87, 10.0, 20.17], [7.05, 8.75, 22.33], [3.52, 13.74, 22.33], [4.39, 8.75, 22.33], [0.87, 13.74, 22.33], [7.06, 12.53, 24.53], [3.54, 9.97, 24.53], [4.41, 12.46, 24.41], [0.89, 10.03, 24.53], [0.11, 8.85, 26.75], [3.28, 13.95, 26.25], [4.51, 8.65, 26.62], [0.74, 13.67, 26.82], [0.84, 14.93, 29.43], [4.03, 9.78, 29.0], [4.33, 12.31, 28.2], [0.73, 9.78, 29.31], [6.04, 12.51, 41.15], [4.27, 10.0, 39.53], [2.5, 12.5, 37.8], [4.26, 10.0, 36.12], [2.45, 12.48, 34.29], [4.24, 9.93, 32.52], [2.55, 12.31, 30.63], [6.04, 7.52, 41.15], [4.27, 5.0, 39.53], [2.5, 7.5, 37.8], [4.26, 5.0, 36.12], [2.49, 7.5, 34.32], [4.24, 5.03, 32.56], [2.43, 7.42, 30.5], [6.04, 2.52, 41.15], [4.27, 15.0, 39.53], [2.5, 2.5, 37.8], [4.26, 14.99, 36.12], [2.47, 2.52, 34.27], [4.22, -0.0, 32.59], [2.51, 2.74, 30.58], [2.52, 12.51, 41.15], [0.75, 10.0, 39.53], [6.03, 12.5, 37.8], [0.73, 10.0, 36.12], [5.99, 12.47, 34.27], [0.72, 9.96, 32.56], [6.04, 12.26, 30.58], [2.52, 7.52, 41.15], [0.75, 5.0, 39.53], [6.03, 7.5, 37.8], [0.73, 5.0, 36.12], [6.02, 7.5, 34.32], [0.72, 5.06, 32.52], [5.95, 7.58, 30.51], [2.52, 2.52, 41.15], [0.75, 15.0, 39.53], [6.03, 2.5, 37.8], [0.73, 14.99, 36.12], [5.97, 2.52, 34.29], [0.69, 14.99, 32.6], [6.07, 2.66, 30.63]], "largest_force_eV_per_A": 0.06}, "notes_on_the_results": {"warnings": ["The Fermi level has reached r²SCAN's own conduction band, whose carriers hold it back, so the barriers are less sure. The edges are read just behind the relaxed atoms.", "A negative barrier's size isn't reliable, since the edges were corrected after the charge had settled, and the k-mesh misses the band's extremum. It means that there is little or no barrier, and that the other is about the gap.", "The joined cell has rearranged, moving an atom of Cd in CdSe by 2.6 Å, and another search could end elsewhere."]}, "run_times": ["structure search with the learned potential PET-MAD and D3 (130 atoms): 264 s on 16 vCPUs (AMD EPYC).", "r²SCAN+rVV10 potentials and edges of a bulk crystal in our DFT code (4 atoms): 6 s on 16 vCPUs (AMD EPYC).", "HSE06 band edges of a bulk crystal in our DFT code (4 atoms): 26 s on 16 vCPUs (Intel Xeon).", "r²SCAN+rVV10 relaxation of a slab in our DFT code, 3 runs (42 to 130 atoms): 46 to 2,729 s each on 16 vCPUs (AMD EPYC, Intel Xeon).", "r²SCAN+rVV10 single point of a slab in our DFT code, 3 runs (42 to 130 atoms): 108 to 1,382 s each on 16 vCPUs (AMD EPYC, Intel Xeon)."]}